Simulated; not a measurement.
{"film": "amorphous In–Sn oxide (In:Sn = 9:1)", "defect": "an oxygen vacancy", "series": "Oxygen vacancies in amorphous In–Sn oxide (In:Sn = 9:1), from site to site", "method": "Plane-wave PAW DFT in our DFT code, at the one k-point (¼, ¼, ¼) and at the film's own fixed lattice. r²SCAN found the structures, with the middle of a smooth cutoff at 330 eV in the searches and then at 540 eV. HSE06, DD-PBE0 and HISS are single points at those structures, at 510 eV. DD-PBE0 has 1/ε∞ = 0.242 of exact exchange, by the film's calculated ε∞, and HISS is a double range-separated hybrid. An even number of electrons was relaxed without spin, and then tested for a lower magnetic state in r²SCAN, but in the hybrids only at saddles with a narrow gap. \"HSE06, relaxed\" is no single point, but has each structure converged again in HSE06. At each charge DFT relaxed starting structures about the site, and for a full shell that stayed there a learned potential proposed more. The lowest form at the site was taken, which needn't be the lowest in the cell. Where hops were searched, it then settled, step by step, into any lower minimum that it reaches with its electrons kept, either over less than 0.2 eV or, if that minimum is no hop away, by a way no higher than its lowest hop. Values are for the settled form unless they say otherwise. A vacancy lies at that O site of the perfect film which is left over when all O are matched to those by the least movement, so it can move while trapped electrons stay on some of the same metals. An ionised one often settles at another site, and its main level then includes that move. Annealing, which wasn't done, would let an ionised one find lower sites and the glass close up further about it, and so raise its levels. Where no other start held two electrons, some moved metals or an O by 1 to 3 Å to make room for them, and how fast such a form arises is unknown. A hop moves an O or H by over 1.5 Å to another site, or changes what an H is bonded to. It keeps any trapped electrons at every minimum and saddle on its way, and in r²SCAN has a barrier back of at least 0.15 eV. Its barrier is r²SCAN's highest saddle over the start, with no zero-point energy or correction for images. Where it has several, those within 0.1 eV of that one were tested too, and some lower ones, as where its prefactor is large. Its rate adds the waiting time over any of them that lengthens the wait by a quarter or more in some method. An untested one may still be the slowest. A rate is along that one way, and counts no time in any minimum but the start. A hop's end may fall further. A single hop may be undone, so these aren't the activation energies of diffusion. Climbing-image nudged elastic bands (NEBs) ran towards the likeliest neighbouring minima. A saddle was sought at each hump, and any that converged was relaxed down both sides, until saddles, or NEBs with no hump, joined the two ends, or a few rounds had run. The lowest hops found are given, with each sort of end in turn. Rates are from harmonic transition-state theory with quantum modes and no thermal expansion, times Skodje and Truhlar's tunnelling factor for a parabolic barrier. A prefactor is one saddle's rate divided by exp(−barrier/kT), so it includes the zero-point energy, which the barrier leaves out. Every method's rate has r²SCAN's prefactor, in which any other mode within 15 cm⁻¹ of zero counts as 15. The modes are the whole cell's, at the lower cutoff. Structures and charges are r²SCAN's. A metal counts as bonded to O and to H within 2.65 and 2.45 Å for In and 2.6 and 2.35 Å for Sn. A bond to O is broken or made if it passes that by 0.15 Å on both sides. Coordinates are in Å from the O, the vacant site, the H or the middle of two H.", "film's_making": "The film is modelled by 6 cubic and periodic cells of 153 atoms, with no surface and no hydrogen of their own. They're fully oxidised (In at +3, Sn at +4), so no cation dopes them, and they have no carriers. A learned potential cooled each from a melt, at 30 K/ps from 1,900 to 700 K, at no pressure. Its cations began mixed at random, and cells so small can't show whether they would separate. 6 more of this film's cells were dropped for beginning to crystallise. r²SCAN relaxed the cells to zero pressure, though a cube keeps a shear stress, mostly of 1 to 2 GPa, and aged them: it put a vacancy (neutral, and +2) or a proton at each O, or a hydride beside each metal atom, relaxed, undid that and relaxed again, and kept forms that were over 0.04 eV lower with no O–O or metal–metal bond. A wider search can still find lower ones. A sputtered or ALD film isn't made so, and its structure may differ.", "known_errors": "A random sample of defects was repeated, across some tens of amorphous oxides of In or Sn with various other cations. At the same structures, 55 r²SCAN barriers differed in VASP by 0.04 eV (root mean square; 5% of their mean). Against the RPA at the same structures, 227 barriers differed by 14% of their mean in r²SCAN, 8% in HSE06, 7% in DD-PBE0 and 18% in HISS (root mean squares). On average r²SCAN's were 7% lower, and HISS's 7% higher. The following tests are of the same methods in amorphous In–Ga–Zn oxides, and not in this film. At 34 sites r²SCAN's search was repeated with twice the effort and another seed. Of their 50 lowest barriers, 37 stayed within 0.05 eV. The rest moved by a median of 24%, and three several-fold, mostly as the defect began in another form. At the full cutoff and with opposite finite differences, 12 hops' r²SCAN prefactors moved by 0.08 of a decade (root mean square; 20%), but the harmonic approximation itself wasn't tested. Converged again in cells eight times as large, in r²SCAN at the lower cutoff, 61 barriers moved by 0.10 eV (root mean square; 12% of their mean), and most where the defect rearranges the film widely. Nine more had saddles whose filled level lay over r²SCAN's conduction edge or within 0.3 eV of it, and at least four of those ionised. Even with their electrons kept at the defect, the nine fell by 25% on average (17% in HSE06 at those structures), and two by over 75%. ", "lab_check": "Nothing that this method gives for defects in this film has been checked against measurements. Against six measured amorphous oxides with Sn or Mg, HSE06's gaps were on average 31% too narrow, and HISS's and DD-PBE0's 12 and 15% off (root mean squares). What follows is of the same method in oxides of In, Ga and Zn alone. We found no measured barrier or rate that is known to be this defect's, so these values are unchecked. Models of films' anneals and transistors' drift that were built on like calculations have missed their tests against measurements.", "cell": {"atoms": "In54 Sn6 O93", "side_Å": 12.66, "film's_density_g/cm³": 6.94}, "site": "cell 1, site 100 (In3Sn), an O that was chosen at random, apart from its cell's others", "charges": [{"charge": "+2", "start": {"vacant_O_site_in_the_perfect_film,_which_isn't_the_chosen_one": {"its_metals_(and_how_many_O_each_has)": "Sn at 2.06 Å (6 O), In at 2.18 Å (6 O), In at 2.27 Å (6 O)", "Bader_charge_e": -1.31, "electron's_potential_energy_over_the_mean_at_O_eV": 0.25}}, "search": "20 relaxations at neighbouring places, 80 NEBs and 86 saddles", "hops": [{"hop": "the vacancy moves", "saddles_on_the_way": 1, "film's_change": {"furthest_move": "O by 2.23 Å", "move_over_0.5_Å": "2 O, 1 Sn and 1 In", "bonds_broken": "2 In–O", "bonds_made": "2 In–O"}, "saddle": {"its_unstable_mode_moves_most": "O", "moving_O's_metals": "Sn at 1.90 Å (5 O), In at 2.08 Å (6 O)", "atoms_within_3.5_Å_of_the_moving_O_xyz": "O 0.00 0.00 0.00; Sn -1.34 0.02 1.35; In 1.93 -0.70 -0.36; O 0.79 -0.65 -2.20; In -1.09 -1.60 -1.88; O -1.86 0.55 -2.05; O -1.64 2.13 0.96; In -0.09 1.45 -2.64; O -1.71 -1.97 1.52; O 1.52 -2.40 1.03; O 2.51 0.17 1.94; O -3.29 0.04 0.65; O -1.05 0.25 3.28", "imaginary_wavenumber_cm⁻¹": 120}, "end": {"metals_about_the_emptied_site": "In3"}, "end_over_the_start_eV": {"r²SCAN": -0.27, "HSE06": -0.32, "DD-PBE0": -0.31, "HISS": -0.38}, "barrier_eV": {"r²SCAN": 0.31, "HSE06": 0.12, "DD-PBE0": 0.14, "HISS": -0.1}, "barrier's_range_across_methods": {"eV": 0.42, "percent_of_their_mean": 360}, "zero-point_change_eV": 0.06, "rates": {"100 °C": {"prefactor_THz": 0.11, "log10_of_the_rate_per_second": {"r²SCAN": 6.8, "HSE06": 9.4, "DD-PBE0": 9.2}, "range_in_decades": 2.6}, "250 °C": {"prefactor_THz": 0.15, "log10_of_the_rate_per_second": {"r²SCAN": 8.2, "HSE06": 10.0, "DD-PBE0": 9.8}, "range_in_decades": 1.9}, "400 °C": {"prefactor_THz": 0.16, "log10_of_the_rate_per_second": {"r²SCAN": 8.9, "HSE06": 10.3, "DD-PBE0": 10.2}, "range_in_decades": 1.4}}, "notes": ["No rate is given where the highest saddle counted, with its zero-point energy, is under 2kT, or where it would pass kT/h, as the theory then fails."]}, {"hop": "the vacancy moves", "saddles_on_the_way": 8, "at_the_highest": "a rearrangement on the way", "film's_change": {"furthest_move": "O by 2.30 Å", "move_over_0.5_Å": "7 O and 1 Sn", "bonds_broken": "7 In–O and 1 Sn–O", "bonds_made": "4 In–O and 2 Sn–O"}, "saddle": {"its_unstable_mode_moves_most": "Sn", "moving_O's_metals": "In at 2.07 Å (6 O), In at 2.20 Å (6 O), In at 2.44 Å (6 O)", "atoms_within_3.5_Å_of_the_moving_O_xyz": "O 0.00 0.00 0.00; In 1.41 0.81 -1.27; In -1.79 1.11 0.62; In 0.49 -2.36 -0.40; Sn 0.16 -0.56 2.55; O 0.03 1.54 2.22; O -1.76 -0.61 1.97; O 2.35 -1.28 -0.59; O 0.47 -2.36 1.78; O -2.88 0.11 -0.90; O -0.24 1.52 -2.72; In -1.74 0.08 -2.63; O 0.52 -2.05 -2.49; O -1.46 -2.94 -0.18; O -1.32 3.03 -0.22; In 0.59 3.19 1.02", "imaginary_wavenumber_cm⁻¹": 101}, "end": {"metals_about_the_emptied_site": "In4"}, "end_over_the_start_eV": {"r²SCAN": 0.19, "HSE06": 0.27, "DD-PBE0": 0.27, "HISS": 0.42}, "barrier_eV": {"r²SCAN": 0.77, "HSE06": 1.0, "DD-PBE0": 0.98, "HISS": 1.24}, "barrier's_range_across_methods": {"eV": 0.47, "percent_of_their_mean": 47}, "zero-point_change_eV": -0.09, "other_saddles_that_slow_it": [{"over_r²SCAN's_highest_eV": {"r²SCAN": -0.08, "HSE06": -0.23, "DD-PBE0": -0.22, "HISS": -0.34}, "imaginary_wavenumber_cm⁻¹": 120, "zero-point_change_eV": -0.03, "prefactor_THz": {"100 °C": 42.0, "250 °C": 39.0, "400 °C": 38.0}}, {"over_r²SCAN's_highest_eV": {"r²SCAN": -0.3, "HSE06": -0.45, "DD-PBE0": -0.44, "HISS": -0.6}, "imaginary_wavenumber_cm⁻¹": 67, "zero-point_change_eV": -0.04, "prefactor_THz": {"100 °C": 92.0, "250 °C": 87.0, "400 °C": 85.0}}], "rates": {"100 °C": {"prefactor_THz": 10000.0, "log10_of_the_rate_per_second": {"r²SCAN": 4.3, "HSE06": 2.5, "DD-PBE0": 2.7, "HISS": -0.7}, "range_in_decades": 5.1}, "250 °C": {"prefactor_THz": 7900.0, "log10_of_the_rate_per_second": {"r²SCAN": 7.0, "HSE06": 6.0, "DD-PBE0": 6.1, "HISS": 3.9}, "range_in_decades": 3.0}, "400 °C": {"prefactor_THz": 7200.0, "log10_of_the_rate_per_second": {"r²SCAN": 8.4, "HSE06": 7.7, "DD-PBE0": 7.8, "HISS": 6.4}, "range_in_decades": 2.0}}, "notes": ["Its prefactor is unusually large, as the modes are much softer at the saddle. The harmonic rate may be too high.", "Its rates count the other saddles given too, while the barrier and the prefactor beside them are those of r²SCAN's highest alone. A height over it is from single points at both saddles, as the search left them, with spin tested only at a narrow gap."]}, {"hop": "the vacancy moves", "saddles_on_the_way": 7, "film's_change": {"furthest_move": "O by 3.40 Å", "move_over_0.5_Å": "8 O, 1 Sn and 1 In", "bonds_broken": "9 In–O and 1 Sn–O", "bonds_made": "7 In–O and 1 Sn–O"}, "saddle": {"its_unstable_mode_moves_most": "O", "moving_O's_metals": "Sn at 1.91 Å (5 O), In at 2.23 Å (5 O)", "atoms_within_3.5_Å_of_the_moving_O_xyz": "O 0.00 0.00 0.00; Sn -1.60 -0.16 -1.04; In 1.43 0.85 1.48; O 2.48 -0.45 0.14; O 0.18 2.52 1.24; In 1.80 -1.21 -1.88; O -2.08 1.89 -0.74; O -1.58 -2.20 -1.24; In -1.81 2.02 1.41; O -1.99 -1.95 1.50; O 1.24 -2.86 -0.58; O 0.57 0.08 3.25", "imaginary_wavenumber_cm⁻¹": 131}, "end": {"metals_about_the_emptied_site": "In2Sn"}, "end_over_the_start_eV": {"r²SCAN": 0.44, "HSE06": 0.6, "DD-PBE0": 0.59, "HISS": 0.76}, "barrier_eV": {"r²SCAN": 0.99, "HSE06": 1.12, "DD-PBE0": 1.11, "HISS": 1.26}, "barrier's_range_across_methods": {"eV": 0.27, "percent_of_their_mean": 24}, "zero-point_change_eV": -0.06, "rates": {"100 °C": {"prefactor_THz": 1300.0, "log10_of_the_rate_per_second": {"r²SCAN": 1.8, "HSE06": 0.0, "DD-PBE0": 0.2, "HISS": -1.9}, "range_in_decades": 3.6}, "250 °C": {"prefactor_THz": 1200.0, "log10_of_the_rate_per_second": {"r²SCAN": 5.6, "HSE06": 4.3, "DD-PBE0": 4.4, "HISS": 3.0}, "range_in_decades": 2.6}, "400 °C": {"prefactor_THz": 1100.0, "log10_of_the_rate_per_second": {"r²SCAN": 7.7, "HSE06": 6.7, "DD-PBE0": 6.8, "HISS": 5.6}, "range_in_decades": 2.0}}, "notes": ["At the end, relaxing in HSE06 led to another structure, with a move of 1.1 Å, so that has no value.", "Its prefactor is unusually large, as the modes are much softer at the saddle. The harmonic rate may be too high, or another of its saddles may limit it."]}], "notes": ["At the start, relaxing in HSE06 led to another structure, with a move of 0.6 Å, so that has no value."]}, {"charge": "0", "start": {"vacant_O_site_in_the_perfect_film": {"its_metals_(and_how_many_O_each_has)": "In at 2.07 Å (5 O), Sn at 2.10 Å (6 O), In at 2.28 Å (6 O), In at 2.34 Å (6 O)", "Bader_charge_e": -1.3, "electron's_potential_energy_over_the_mean_at_O_eV": -0.3}, "trapped_electrons": {"of_the_highest_filled_level": "In with 4 O has 26% (and gains 0.77 e), Sn with 5 O has 6% (and gains 0.26 e)", "closest_of_those_metals": "In–Sn at 3.22 Å, against 3.58 in the perfect film"}}, "search": "13 relaxations at neighbouring places, 9 NEBs and 11 saddles", "ionising": "It can give electrons to the conduction band. In r²SCAN the lowest such way found has its top 0.12 eV over the start. That is only an upper bound, and has no rate, since the band lies well over its true edge at this k-point.", "hops": "None with a converged saddle and its electrons trapped all the way was found within about 3.5 eV, which doesn't show that there is none.", "notes": ["The search went on past any minimum in which its electrons stayed on the same two metals, or in the same lone pair of a Sn, Sb or Ge, and counted that as its own site."]}], "note_on_the_runs": "A run of rough relaxations has up to four, with the time of all and the steps of the longest.", "run_times": ["rough r²SCAN relaxations of a search, in our DFT code, 11 runs (152 atoms): 69 to 983 s each on 4 vCPUs (AMD EPYC, Intel Xeon).", "rough r²SCAN bands, with their saddles and descents, in our DFT code, 89 runs (152 atoms): 117 to 3,780 s each on 4 vCPUs (AMD EPYC, Intel Xeon).", "r²SCAN saddle search and single point, in our DFT code, 4 runs (152 atoms): 206 to 668 s each on 8 vCPUs (AMD EPYC, Intel Xeon).", "single points in HSE06, DD-PBE0, HISS, with the search for lower states, in our DFT code, 6 runs (152 atoms): 35 to 48 s each on one H100.", "HSE06 saddle search and single point, in our DFT code, 3 runs (152 atoms): 26 to 64 s each on one H100.", "r²SCAN relaxation and single point, in our DFT code, 3 runs (152 atoms): 171 to 221 s each on 8 vCPUs (AMD EPYC, Intel Xeon).", "HSE06 relaxation and single point, in our DFT code, 3 runs (152 atoms): 20 to 22 s each on one H100.", "the whole cell's rough r²SCAN force constants, by finite differences, in our DFT code, 7 runs (152 atoms): 151 to 173 s each on one H100.", "single points in r²SCAN, HSE06, DD-PBE0, HISS, with the search for lower states, in our DFT code, 5 runs (152 atoms): 36 to 80 s each on one H100."]}